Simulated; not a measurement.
{"material": "amorphous Al₇₀Si₂₀Sc₁₀ oxide", "family": "silicate, aluminate and oxynitride glasses", "design": {"Al": 70, "Mg": 0, "Sr": 0, "La": 0, "Y": 0, "Sc": 10, "Ta": 0, "Ti": 0, "nitrogen": 0}, "nominal_atomic_percent": {"Al": 26.92, "Si": 7.69, "Sc": 3.85, "O": 61.54}, "method": "One small cell of this glass, which a learned potential quenched from the melt. r²SCAN in the DFT code relaxed the atoms without spin, in a cell whose volume the potential had set, and HSE06 was run on the result. A gap lies between a cell's highest filled and lowest empty levels at Γ, so tail and defect states count. The formation energy is from the elements' crystals and O₂ and N₂ molecules, with no correction. The quench is many orders of magnitude faster than any real melt's, and the glass has no hydrogen or pores, so a deposited film may be denser or lighter. This composition may crystallise or unmix when it is really melted.", "check_against_measurements": "None of these values has been checked against measurements.", "atoms_in_the_cell": {"Al": 21, "O": 48, "Sc": 3, "Si": 6}, "shows_crystalline_order": false, "formation_energy_ev_per_atom": -3.111, "r2scan_gap_ev": 3.819, "hse06_gap_ev": 4.891, "relaxation": {"converged": true, "steps": 7, "energy_change_ev": -0.123, "largest_force_left_ev_per_angstrom": 0.057}, "structure_from_the_learned_potential": {"cubic_cell_side_angstrom": 9.822, "positions_angstrom": {"Al": [[0.677, 8.813, 8.869], [8.798, 2.481, 1.464], [2.118, 2.964, 2.341], [0.533, 6.334, 7.068], [2.618, 9.075, 1.595], [9.247, 9.21, 6.057], [5.66, 3.491, 6.08], [2.647, 1.494, 9.416], [5.359, 9.369, 9.436], [3.501, 7.795, 7.606], [4.737, 4.015, 3.067], [8.99, 6.748, 3.878], [7.334, 5.037, 1.612], [7.51, 6.026, 6.585], [4.803, 6.304, 5.141], [2.244, 0.676, 4.398], [7.119, 8.311, 2.375], [6.457, 8.643, 6.688], [4.611, 0.808, 2.409], [7.877, 4.106, 8.492], [2.413, 6.248, 2.997]], "O": [[0.754, 6.319, 3.42], [8.495, 1.052, 0.308], [8.932, 5.416, 7.666], [5.356, 1.648, 6.028], [0.49, 0.143, 4.788], [8.111, 2.429, 7.885], [1.947, 9.641, 9.725], [7.907, 3.71, 0.441], [9.388, 9.821, 7.779], [8.201, 3.902, 2.869], [5.234, 2.295, 3.131], [9.303, 7.752, 9.569], [8.65, 8.554, 3.366], [3.931, 6.306, 6.747], [3.647, 6.84, 4.046], [4.551, 7.81, 9.0], [6.107, 9.61, 3.01], [3.03, 4.529, 2.602], [2.177, 2.362, 4.021], [7.619, 6.587, 2.587], [2.82, 7.262, 1.529], [3.311, 9.756, 3.258], [7.212, 5.938, 9.807], [8.589, 1.283, 2.996], [6.569, 4.584, 7.229], [7.572, 9.632, 5.709], [1.726, 5.015, 6.933], [3.487, 5.186, 9.043], [9.782, 3.319, 5.237], [2.767, 0.864, 6.087], [9.486, 7.456, 5.914], [7.195, 3.024, 5.1], [6.292, 7.111, 5.666], [3.911, 3.64, 6.79], [1.012, 9.589, 2.286], [1.792, 2.346, 8.164], [5.542, 4.955, 1.812], [4.622, 8.998, 6.686], [4.371, 9.587, 1.024], [5.156, 4.61, 4.703], [6.816, 8.39, 0.584], [1.673, 7.694, 7.774], [4.163, 0.901, 8.468], [6.71, 0.111, 8.301], [3.185, 2.01, 1.238], [0.628, 2.912, 1.55], [7.312, 7.508, 7.807], [8.251, 5.459, 4.965]], "Sc": [[4.357, 6.253, 0.589], [1.624, 2.913, 6.302], [6.778, 1.202, 4.328]], "Si": [[7.741, 7.393, 9.403], [8.47, 3.869, 4.513], [8.141, 0.988, 8.571], [9.614, 0.054, 3.236], [3.287, 4.944, 7.482], [4.215, 0.814, 6.824]]}}, "structure_relaxed_by_dft": {"cubic_cell_side_angstrom": 9.822, "positions_angstrom": {"Al": [[0.677, 8.851, 8.873], [8.837, 2.459, 1.459], [2.121, 2.989, 2.327], [0.542, 6.341, 7.086], [2.613, 9.067, 1.598], [9.242, 9.218, 6.056], [5.671, 3.503, 6.081], [2.633, 1.521, 9.436], [5.38, 9.316, 9.456], [3.51, 7.795, 7.619], [4.754, 4.037, 3.056], [8.969, 6.714, 3.82], [7.35, 4.998, 1.597], [7.535, 6.037, 6.578], [4.797, 6.315, 5.145], [2.248, 0.713, 4.389], [7.113, 8.309, 2.374], [6.456, 8.644, 6.695], [4.562, 0.872, 2.362], [7.865, 4.139, 8.531], [2.405, 6.253, 3.021]], "O": [[0.745, 6.298, 3.419], [8.54, 1.03, 0.301], [8.948, 5.417, 7.66], [5.347, 1.648, 6.035], [0.495, 0.13, 4.776], [8.063, 2.453, 7.905], [1.941, 9.67, 9.743], [7.878, 3.644, 0.465], [9.388, 0.027, 7.768], [8.252, 3.914, 2.881], [5.266, 2.313, 3.118], [9.316, 7.76, 9.542], [8.631, 8.529, 3.393], [3.953, 6.302, 6.775], [3.6, 6.864, 4.103], [4.546, 7.773, 9.02], [6.104, 9.621, 2.994], [3.052, 4.558, 2.574], [2.185, 2.391, 4.007], [7.61, 6.576, 2.554], [2.819, 7.253, 1.544], [3.294, 9.776, 3.235], [7.312, 5.875, 9.769], [8.592, 1.266, 3.0], [6.572, 4.611, 7.231], [7.561, 9.64, 5.713], [1.741, 5.028, 6.909], [3.429, 5.145, 9.056], [9.78, 3.317, 5.251], [2.76, 0.881, 6.087], [9.474, 7.467, 5.975], [7.191, 3.026, 5.093], [6.296, 7.12, 5.655], [3.914, 3.634, 6.801], [0.988, 9.551, 2.278], [1.756, 2.357, 8.177], [5.548, 4.973, 1.787], [4.619, 9.0, 6.688], [4.387, 9.579, 1.021], [5.149, 4.627, 4.701], [6.822, 8.344, 0.577], [1.69, 7.726, 7.777], [4.132, 0.91, 8.464], [6.706, 0.112, 8.318], [3.231, 2.003, 1.269], [0.669, 2.883, 1.478], [7.294, 7.499, 7.813], [8.254, 5.463, 4.963]], "Sc": [[4.283, 6.19, 0.603], [1.618, 2.92, 6.315], [6.763, 1.212, 4.302]], "Si": [[7.765, 7.365, 9.392], [8.473, 3.87, 4.522], [8.141, 1.009, 8.572], [9.605, 0.016, 3.232], [3.288, 4.945, 7.482], [4.203, 0.818, 6.831]]}}, "run_times": ["a learned potential's quench at 7 K/ps in LAMMPS, 4 melts to a run, 4 runs (398 to 400 atoms): 3,684 to 3,747 s each on 4 vCPUs (AMD EPYC).", "a learned potential's quench of 6 small cells in LAMMPS (78 atoms): 180 s on 4 vCPUs (AMD EPYC).", "r²SCAN relaxation, 6 runs (78 atoms): 26 to 85 s each on 16 vCPUs (Intel Xeon).", "r²SCAN single point, 6 runs (78 atoms): 11 to 19 s each on 16 vCPUs (Intel Xeon).", "HSE06 single point, 6 runs (78 atoms): 15 to 27 s each on 16 vCPUs (AMD EPYC, Intel Xeon)."]}